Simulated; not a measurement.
{"property": "segregation of a dopant, solute or vacancy to a planar fault", "host": "AlP", "host_structure": "zinc-blende", "fault": "intrinsic stacking fault on (1 1 1)", "guest": "Zn on a site of Al, at a charge of −1", "series": ["Guests on sites of Al at the intrinsic stacking fault on (1 1 1) in zinc-blende AlP"], "definition": "A segregation energy is that of the cell with the guest at a site, less that with it at the reference, 12.3 Å from the fault's middle. A negative one means that the fault binds the guest. The cell has a uniform background of opposite charge, and no free carriers. The record is for this charge alone, which needn't be the stable one. The fault is polar: in r²SCAN an electron's potential energy steps by +0.069 eV across it, as the height rises towards the cation face. So a negative guest lies 0.069 eV higher anywhere above the fault, until free carriers screen the step. Its energies are shifted to count from the crystal on the other side, with the repeated cell's own field taken out. Every method takes r²SCAN's step, so they agree more than they otherwise would. ", "method": "r²SCAN in VASP 6.6.1, with plane waves and PAW, in a fixed periodic cell of 192 sites, in which the faults lie 25 Å apart and the guest 13.4 Å from its images. The learned potential PET-MAD, which knows no charge, relaxed 24 starts, with the guest or its neighbours pushed off each site. r²SCAN relaxed every atom, from each ideal site, shaken and without symmetry. It took the PAW files P, Al and Zn, and our own optimiser moved the atoms. Any Bader charges are critic2's, on VASP's grid, and any moments are within the PAW spheres. The plane waves had a cutoff of 350 eV, with Gaussian smearing of 0.01 eV, and energies are taken to zero width. The k-mesh was 2×2×1, shifted off Γ. Each final structure was run with and without spin, unless it had closed shells and a gap of over 0.4 eV, and the lower state kept. HSE06 and PBEsol repeated the main sites as single points on r²SCAN's structures, at 350 and 350 eV. The structures were scaled by 1.000 for PBEsol, which brings the pure host to that functional's own volume. HSE06 began from r²SCAN's spin, at the one k-point (¼, ¼, ¼) and with a coarser grid for the orbitals, and its energies add r²SCAN's change from those to its own mesh and grid. There is no spin–orbit coupling, and no vibration or temperature. Neighbours are listed out to 2.89 Å, or to 1.22 times the nearest one's distance if that is more. The clean fault's and the perfect crystal's values are from smaller cells, with their own meshes and cutoffs. VASP's warning BRMIX is harmless where it comes from starting a charged cell with neutral atoms' densities.", "known_errors": "No segregation energy has been checked against a measurement. Wider or longer cells moved ten guests' energies by 0.003 eV (3%) on average, and at most by 0.019. A search with about three times the starts, and harder shakes, changed one of 32 cases drawn at random by over 0.01 eV: an interstitial H, by 0.08. None of those guests had a lone pair. Any checks and tests that are quoted were made in another program, our DFT code, on like cells. On 33 cases in semiconductors, the two programs' segregation energies differed on average by 0.005 eV (2%) in r²SCAN and 0.004 (2%) in HSE06, and at most by 0.04 of 1.5 eV.", "segregation_energy_on_the_site_nearest_the_fault's_middle_eV": {"r2SCAN": 0.034, "HSE06": 0.03, "PBEsol": 0.036}, "agreement": "The methods agree on the sign. They span 0.006, or 18% of their mean size.", "lowest_site_near_the_fault": {"height_ang": -5.94, "segregation_energy_eV": {"r2SCAN": -0.001, "HSE06": -0.004, "PBEsol": -0.003}}, "sites": [{"height_ang": 0.4, "segregation_energy_eV": {"r2SCAN": 0.034, "HSE06": 0.03, "PBEsol": 0.036}, "r2SCAN": {"without_the_guest": {"stacking": "hexagonal", "neighbours_ang": "3 P at 2.371, 1 P at 2.377"}, "neighbours_ang": "4 P at 2.375", "move_off_the_site_ang": 0.01, "bader_charge_e": 0.6, "gap_on_a_mesh_that_misses_the_band_edges_eV": 1.95}}, {"height_ang": -2.77, "segregation_energy_eV": {"r2SCAN": 0.0, "HSE06": -0.005, "PBEsol": 0.001}, "r2SCAN": {"without_the_guest": {"stacking": "hexagonal", "neighbours_ang": "3 P at 2.371, 1 P at 2.377"}, "neighbours_ang": "3 P at 2.372, 1 P at 2.382", "move_off_the_site_ang": 0.0, "bader_charge_e": 0.6, "gap_on_a_mesh_that_misses_the_band_edges_eV": 1.99}}, {"height_ang": 3.56, "segregation_energy_eV": {"r2SCAN": 0.066}, "r2SCAN": {"without_the_guest": {"stacking": "cubic", "neighbours_ang": "4 P at 2.369"}, "neighbours_ang": "4 P at 2.371", "move_off_the_site_ang": 0.01, "bader_charge_e": 0.6, "gap_on_a_mesh_that_misses_the_band_edges_eV": 1.96}}, {"height_ang": -5.94, "segregation_energy_eV": {"r2SCAN": -0.001, "HSE06": -0.004, "PBEsol": -0.003}, "r2SCAN": {"without_the_guest": {"stacking": "cubic", "neighbours_ang": "4 P at 2.369"}, "neighbours_ang": "4 P at 2.370", "move_off_the_site_ang": 0.0, "bader_charge_e": 0.6, "gap_on_a_mesh_that_misses_the_band_edges_eV": 2.06}}, {"height_ang": 9.88, "segregation_energy_eV": {"r2SCAN": 0.068}, "r2SCAN": {"without_the_guest": {"stacking": "cubic", "neighbours_ang": "4 P at 2.369"}, "neighbours_ang": "3 P at 2.369, 1 P at 2.374", "move_off_the_site_ang": 0.0, "bader_charge_e": 0.6, "gap_on_a_mesh_that_misses_the_band_edges_eV": 2.06}}, {"height_ang": -12.26, "role": "the reference", "stands_at_eV": 0.0, "r2SCAN": {"without_the_guest": {"stacking": "cubic", "neighbours_ang": "4 P at 2.369"}, "neighbours_ang": "4 P at 2.371", "move_off_the_site_ang": 0.0, "bader_charge_e": 0.6, "gap_on_a_mesh_that_misses_the_band_edges_eV": 2.1}}], "clean_fault_r2SCAN": {"energy_mJ_per_m2": 22.9, "expansion_along_the_normal_ang": 0.022, "volume_for_each_site_ang3": 20.5}, "perfect_crystal_r2SCAN": {"space_group": "F-43m (216)", "unstrained_cell_to_which_the_indices_refer": {"a_ang": 5.472, "b_ang": 5.472, "c_ang": 5.472, "alpha": 90.0, "beta": 90.0, "gamma": 90.0}, "bulk_modulus_at_fixed_shape_and_sites_GPa": 91, "unstrained_gap_on_its_own_denser_mesh_eV": 1.92}, "structures_r2SCAN": {"about": "The atoms are those nearest the guest, in Å from it, with z along the fault's normal.", "cell_ang": [[11.608, -6.702, 0.0], [0.0, 13.404, 0.0], [0.0, 0.0, 25.297]], "at_a_height_of_0.4_ang": ["Zn 0.000 0.000 0.000", "P 1.934 -1.117 -0.803", "P -1.937 -1.116 -0.802", "P -0.002 2.236 -0.803", "P -0.003 0.000 2.377", "Al 1.909 -1.103 3.150", "Al -1.913 -1.103 3.150", "Al -0.002 2.207 3.150", "Al 3.848 -0.019 -0.025", "Al 1.940 -3.324 -0.025", "Al 1.906 3.345 -0.025", "Al -1.944 -3.323 -0.025", "Al -3.851 -0.019 -0.025", "Al -1.910 3.344 -0.025", "Al 1.934 -1.118 -3.148", "Al -1.939 -1.117 -3.147", "Al -0.002 2.237 -3.148", "P -0.002 0.001 -3.964"], "at_the_reference": ["Zn 0.000 0.000 0.000", "P 1.935 1.118 -0.786", "P -0.002 -2.235 -0.786", "P -1.937 1.117 -0.786", "P -0.002 -0.001 2.373", "Al 1.940 1.121 -3.123", "Al -0.002 -2.242 -3.123", "Al -1.944 1.121 -3.123", "Al 1.907 -1.103 3.152", "Al -0.002 2.203 3.152", "Al -1.910 -1.103 3.152", "Al 3.849 0.020 -0.014", "Al 1.941 3.325 -0.014", "Al 1.906 -3.345 -0.014", "Al -1.909 -3.345 -0.014", "Al -1.944 3.324 -0.014", "Al -3.852 0.020 -0.014"]}, "run_times": ["r²SCAN relaxation of the perfect crystal, in VASP (2 atoms): 87 s on 16 vCPUs (Intel Xeon).", "r²SCAN relaxation of a fault, with single points of it and of the perfect crystal, in VASP, 2 runs (16 to 28 atoms): 332 to 987 s each on 32 vCPUs (AMD EPYC, Intel Xeon).", "a search of a guest's sites and forms on the learned potential PET-MAD (192 atoms): 103 s on 16 vCPUs (AMD EPYC).", "r²SCAN runs of the wide cell without a guest, in VASP, 2 runs (192 atoms): 678 to 2,170 s each on 32 vCPUs (AMD EPYC).", "r²SCAN relaxation and single point of a guest at one site, in VASP, 6 runs (192 atoms): 1,939 to 2,810 s each on 32 vCPUs (AMD EPYC, Intel Xeon).", "HSE06 single points on r²SCAN's structures, in VASP, 4 runs (192 atoms): 1,233 to 1,639 s each on 32 vCPUs (AMD EPYC, Intel Xeon).", "PBEsol search for the perfect crystal's volume, in VASP (2 atoms): 7 s on 16 vCPUs (Intel Xeon).", "PBEsol single points on r²SCAN's structures, in VASP, 4 runs (192 atoms): 208 to 277 s each on 32 vCPUs (AMD EPYC)."]}